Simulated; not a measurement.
{"subject": "Diffusion of C along the Σ11 (332)[1-10] symmetric tilt boundary of Cu (fcc)", "series": ["Solutes and the host's own atoms diffusing along the Σ11 (332)[1-10] symmetric tilt boundary of Cu (fcc), in which the moving element changes", "Diffusion of C along grain boundaries of Cu (fcc), in which the boundary changes", "Diffusion of C along the Σ11 (332)[1-10] symmetric tilt boundary of metals, in which the host changes"], "method": "Plane-wave PAW r²SCAN, at a cutoff of 450 eV, with no spin–orbit coupling, zero-point energy, tunnelling or entropy. The periodic cell has 248 sites and one defect, 10.1 Å from its images. Its size is fixed, as are the atoms at its second boundary, 12.1 Å away. The perfect crystal's cell has 108 sites, and meshes that are about as dense. A learned potential proposed the defect's forms and the hops between them, some of several atoms at once, within about 4.5 Å of the boundary. An optimiser of ours then relaxed on r²SCAN's forces the forms that might be lowest, and the forms and saddles of the lowest routes, aiming at 0.03 eV/Å, on 4 k-points and with a Gaussian smearing of 0.25 eV. Those runs had no spin. Hops in which atoms pass from site to site in a ring round the cell were left out. Each relaxed hop was traced from end to end, in steps that move no atom by more than about 1 Å, so a short one may have no points but its ends and its top. No frequencies were calculated. Each energy is a single point on 21 k-points, with a search for lower electronic states, extrapolated from a smearing of 0.15 eV. There the program solves a few k-points and interpolates to the rest, and the search's trials take a coarser mesh. The other methods are such single points on r²SCAN's deciding structures, on 21 k-points, scaled to their own volume of Cu: PBEsol (390 eV, lengths × 0.9964) and RPBE (390 eV, lengths × 1.0269). Lengths, charges and moments are r²SCAN's. A route is a chain of hops that carries C on without end, at least partly along the named direction, and its migration barrier is its highest point over that defect's lowest form. Each activation energy counts from the lowest state in its own cell, so where the boundary binds the mover it can have a higher one than the crystal and still carry more. An activation energy adds the cost of forming that defect from the lowest state of C in the same cell, with the host's atoms taken from or given to the perfect crystal. C was made to travel only as an interstitial.", "known_errors": "In random cases without a gap, a second search, twice as hard and on another potential, changed the easiest direction's value by 0.03 eV on average (2% of the mean value), and by over 0.1 eV in 4 of 32, and the other direction's by 0.02 eV on average (1% of the mean value), and by over 0.1 eV in 3 of 32. In tests, mostly of metals' grain boundaries, a new search in a cell of about twice the area changed the easiest direction's value by 0.15 eV on average (8% of the mean value), and by over 0.1 eV in 7 of 12, and the other direction's by 0.13 eV on average (6% of the mean value), and by over 0.1 eV in 3 of 11. One ordered boundary or interface at 0 K isn't a real one, which is more disordered and has many routes.", "lab_check": "This sort missed its lab check, of activation energies in metals. Differences between guests in one metal were off by 0.41 eV, or 148% of their measured size. Differences between metals' self-diffusion were off by 0.50 eV, or 54% of their measured size. Most guests' measurements are of the triple product, which includes segregation, and were compared with the route's top over the guest in the perfect crystal. The median of three of our higher-energy boundaries stood for a polycrystal. Each was taken in its easiest direction, though a real polycrystal needs the harder ones too.", "clean_boundary": {"method": "r²SCAN", "crystal": "fcc", "sigma": 11, "disorientation_deg": 50.48, "energy_J_m2": 0.771, "excess_volume_A": 0.24, "work_of_separation_J_m2": 2.65, "roomiest_hole_radius_A": 2.02, "roomiest_hole_radius_in_the_bulk_A": 1.79, "repeat_in_coincidence_cells": 1, "found_by": "A search of 1,352 trials on interatomic potentials, ranked by the learned PET-MAD, varied the grains' slide, the boundary's number of atoms and its repeat, at the crystal's composition. r²SCAN relaxed the lowest candidates, and this is the lowest of those that ended soundly, or the simplest that ties with it."}, "in_the_perfect_crystal": [{"defect": "C on a site", "searched": {"PET-MAD": {"starts": 5, "forms": 1}, "r²SCAN": {"forms": 1}}, "forms": [{"form": "A", "C": {"neighbours_A": {"Cu": [1.89, 1.89, 1.89, 1.89, 2.04]}, "next_atom_beyond_those_A": 2.96, "Voronoi_volume_A3": 9.7, "from_the_nearest_Cu_site_A": 1.55, "Bader_charge_e": -0.89}, "over_the_lowest_form_eV": {"r²SCAN": 0.0}}], "lowest_form_over_the_lowest_state_of_C_here_eV": {"r²SCAN": 1.0, "PBEsol": 1.09, "RPBE": 0.93}}, {"defect": "C as an interstitial", "searched": {"PET-MAD": {"starts": 19, "forms": 1, "paths": 3}, "r²SCAN": {"forms": 1, "paths": 1}}, "forms": [{"form": "A", "C": {"neighbours_A": {"Cu": [1.9, 1.91, 1.91, 1.91, 1.91, 1.91]}, "next_atom_beyond_those_A": 3.13, "Voronoi_volume_A3": 6.9, "Bader_charge_e": -1.01}, "over_the_lowest_form_eV": {"r²SCAN": 0.0}}], "lowest_form_over_the_lowest_state_of_C_here_eV": {"r²SCAN": 0.0, "PBEsol": 0.0, "RPBE": 0.0}, "main_hops": [{"hop": 1, "between_forms": ["A", "A"], "atoms_that_move_A": [["C", 2.53]], "C_at_the_top": {"neighbours_A": {"Cu": [1.78, 1.78, 2.07, 2.07, 2.08, 2.08]}, "next_atom_beyond_those_A": 2.88, "Voronoi_volume_A3": 7.6, "Bader_charge_e": -0.94}, "top_over_its_two_ends_eV": {"r²SCAN": [1.16, 1.16]}, "top_over_the_lowest_form_eV": {"r²SCAN": 1.16}}], "lowest_route_in_any_direction": {"hops_in_a_repeat": 1, "repeat_A": 2.53, "highest_hop": 1, "migration_barrier_eV": {"r²SCAN": 1.16, "PBEsol": 1.2, "RPBE": 1.06}}}], "at_the_boundary": [{"defect": "C on a site", "searched": {"PET-MAD": {"starts": 27, "forms": 12}, "r²SCAN": {"forms": 2}}, "forms": [{"form": "A", "C": {"height_A": 0.52, "neighbours_A": {"Cu": [1.98, 1.99, 2.0, 2.02, 2.09, 2.12, 2.16]}, "next_atom_beyond_those_A": 3.15, "Voronoi_volume_A3": 8.1, "from_the_nearest_Cu_site_A": 1.87, "Bader_charge_e": -1.02}, "over_the_lowest_form_eV": {"r²SCAN": 0.0}}], "lowest_form_over_the_lowest_state_of_C_here_eV": {"r²SCAN": 0.53, "PBEsol": 0.61, "RPBE": 0.42}}, {"defect": "C as an interstitial", "searched": {"PET-MAD": {"starts": 91, "forms": 14, "paths": 108}, "r²SCAN": {"forms": 4, "paths": 4, "further_tops_looked_at": 10}}, "forms": [{"form": "A", "C": {"height_A": 0.48, "neighbours_A": {"Cu": [2.04, 2.05, 2.06, 2.07, 2.07, 2.14, 2.15, 2.29]}, "next_atom_beyond_those_A": 3.11, "Voronoi_volume_A3": 7.9, "Bader_charge_e": -1.03}, "over_the_lowest_form_eV": {"r²SCAN": 0.0}}, {"form": "B", "C": {"height_A": 0.45, "neighbours_A": {"Cu": [1.9, 1.91, 1.91, 1.93, 1.93, 1.94]}, "next_atom_beyond_those_A": 3.09, "Voronoi_volume_A3": 7.1, "Bader_charge_e": -1.01}, "over_the_lowest_form_eV": {"r²SCAN": 0.6}}, {"form": "C", "C": {"height_A": 1.57, "neighbours_A": {"Cu": [1.88, 1.88, 1.9, 1.9, 1.93, 1.94]}, "next_atom_beyond_those_A": 3.01, "Voronoi_volume_A3": 6.9, "Bader_charge_e": -1.0}, "over_the_lowest_form_eV": {"r²SCAN": 1.02}}], "lowest_form_over_the_lowest_state_of_C_here_eV": {"r²SCAN": 0.0, "PBEsol": 0.0, "RPBE": 0.0}, "main_hops": [{"hop": 1, "between_forms": ["A", "A"], "atoms_that_move_A": [["C", 2.53]], "C_at_the_top": {"height_A": 0.76, "neighbours_A": {"Cu": [1.86, 1.91, 1.92, 2.04, 2.08]}, "next_atom_beyond_those_A": 2.66, "Voronoi_volume_A3": 9.2, "Bader_charge_e": -0.87}, "top_over_its_two_ends_eV": {"r²SCAN": [0.74, 0.74]}, "top_over_the_lowest_form_eV": {"r²SCAN": 0.74}}, {"hop": 2, "between_forms": ["B", "A"], "atoms_that_move_A": [["C", 2.93]], "C_at_the_top": {"height_A": 0.44, "neighbours_A": {"Cu": [1.83, 1.83, 1.97, 2.04, 2.13, 2.35]}, "next_atom_beyond_those_A": 2.6, "Voronoi_volume_A3": 8.1, "Bader_charge_e": -0.96}, "top_over_its_two_ends_eV": {"r²SCAN": [0.63, 1.23]}, "top_over_the_lowest_form_eV": {"r²SCAN": 1.23}}, {"hop": 3, "between_forms": ["C", "B"], "atoms_that_move_A": [["C", 2.57]], "C_at_the_top": {"height_A": 0.69, "neighbours_A": {"Cu": [1.87, 1.89, 2.01, 2.03, 2.08, 2.19]}, "next_atom_beyond_those_A": 2.5, "Voronoi_volume_A3": 8.0, "Bader_charge_e": -0.96}, "top_over_its_two_ends_eV": {"r²SCAN": [0.41, 0.83]}, "top_over_the_lowest_form_eV": {"r²SCAN": 1.43}}, {"hop": 4, "between_forms": ["C", "A"], "atoms_that_move_A": [["C", 2.58]], "C_at_the_top": {"height_A": 0.17, "neighbours_A": {"Cu": [1.92, 1.92, 1.99, 2.09, 2.14]}, "next_atom_beyond_those_A": 2.4, "Voronoi_volume_A3": 9.3, "Bader_charge_e": -0.9}, "top_over_its_two_ends_eV": {"r²SCAN": [0.7, 1.72]}, "top_over_the_lowest_form_eV": {"r²SCAN": 1.72}}], "lowest_route_along_[1-10]": {"hops_in_a_repeat": 1, "repeat_A": {"[1-10]": 2.53, "[11-3]": 0.0}, "highest_hop": 1, "migration_barrier_eV": {"r²SCAN": 0.74, "PBEsol": 0.78, "RPBE": 0.59}}, "lowest_route_along_[11-3]": {"hops_in_a_repeat": 6, "repeat_A": {"[1-10]": 5.06, "[11-3]": 11.86}, "highest_hop": 4, "migration_barrier_eV": {"r²SCAN": 1.72, "PBEsol": 1.8, "RPBE": 1.49}}}], "result": {"in the perfect crystal": {"carried_in_r²SCAN_by": "C as an interstitial", "activation_energy_eV": {"r²SCAN": 1.16, "PBEsol": 1.2, "RPBE": 1.06}}, "along [1-10]": {"carried_in_r²SCAN_by": "C as an interstitial", "activation_energy_eV": {"r²SCAN": 0.74, "PBEsol": 0.78, "RPBE": 0.59}}, "along [11-3]": {"carried_in_r²SCAN_by": "C as an interstitial", "activation_energy_eV": {"r²SCAN": 1.72, "PBEsol": 1.8, "RPBE": 1.49}}, "segregation_energy_eV_negative_if_bound": {"r²SCAN": -0.93, "PBEsol": -0.96, "RPBE": -0.64}, "easiest_top_over_the_lowest_state_in_the_perfect_crystal_eV": {"r²SCAN": -0.19, "PBEsol": -0.19, "RPBE": -0.05}, "easiest_direction_less_the_perfect_crystal_eV": {"r²SCAN": -0.42, "PBEsol": -0.42, "RPBE": -0.47}, "agreement": "The methods agree on the sign. In r²SCAN, PBEsol and RPBE the activation energy is lower along the boundary. They span 0.05 eV, or 11% of the largest.", "with_the_segregation_energy_counted": {"about": "That difference plus the segregation energy is the change in the activation energy of the flux of C, while it's dilute and in equilibrium with the perfect crystal. A strongly bound one soon fills its sites, and then gains less.", "easiest_direction_less_the_perfect_crystal_eV": {"r²SCAN": -1.34, "PBEsol": -1.38, "RPBE": -1.11}, "agreement": "The methods agree on the sign. In r²SCAN, PBEsol and RPBE that flux has a lower activation energy along the boundary. They span 0.27 eV, or 20% of the largest."}, "log10_rates": {"about": "The common logarithm of (kT/h) exp(−E/kT), per second, with that activation energy as E. The prefactor is assumed, and entropies and correlation are left out, so it may be off by a few powers of ten.", "at_100_C": {"easiest direction": {"r²SCAN": 2.9, "PBEsol": 2.4, "RPBE": 4.9, "spread": 2.5}, "perfect crystal": {"r²SCAN": -2.8, "PBEsol": -3.3, "RPBE": -1.4, "spread": 1.9}}, "at_400_C": {"easiest direction": {"r²SCAN": 7.6, "PBEsol": 7.3, "RPBE": 8.7, "spread": 1.4}, "perfect crystal": {"r²SCAN": 4.5, "PBEsol": 4.2, "RPBE": 5.2, "spread": 1.0}}}}, "structures": {"of": "C as an interstitial, at the boundary, relaxed in r²SCAN", "cell_A": [[10.1135, 0.0, 0.0], [5.0567, 11.8591, 0.0], [0.0, 0.0, 24.1077]], "boundary_at_z_A": 12.05, "symbols": "Cu Cu Cu Cu Cu Cu Cu Cu Cu Cu Cu Cu Cu Cu Cu Cu Cu Cu Cu Cu Cu Cu Cu Cu Cu Cu Cu Cu Cu Cu Cu Cu Cu Cu Cu Cu Cu Cu Cu Cu Cu Cu Cu Cu Cu Cu Cu Cu Cu Cu Cu Cu Cu Cu Cu Cu Cu Cu Cu Cu Cu Cu Cu Cu Cu Cu Cu Cu Cu Cu Cu Cu Cu Cu Cu Cu Cu Cu Cu Cu Cu Cu Cu Cu Cu Cu Cu Cu Cu Cu Cu Cu Cu Cu Cu Cu Cu Cu Cu Cu Cu Cu Cu Cu Cu Cu Cu Cu Cu Cu Cu Cu Cu Cu Cu Cu Cu Cu Cu Cu Cu Cu Cu Cu Cu Cu Cu Cu Cu Cu Cu Cu Cu Cu Cu Cu Cu Cu Cu Cu Cu Cu Cu Cu Cu Cu Cu Cu Cu Cu Cu Cu Cu Cu Cu Cu Cu Cu Cu Cu Cu Cu Cu Cu Cu Cu Cu Cu Cu Cu Cu Cu Cu Cu Cu Cu Cu Cu Cu Cu Cu Cu Cu Cu Cu Cu Cu Cu Cu Cu Cu Cu Cu Cu Cu Cu Cu Cu Cu Cu Cu Cu Cu Cu Cu Cu Cu Cu Cu Cu Cu Cu Cu Cu Cu Cu Cu Cu Cu Cu Cu Cu Cu Cu Cu Cu Cu Cu Cu Cu Cu Cu Cu Cu Cu Cu Cu Cu Cu Cu Cu Cu Cu Cu Cu Cu Cu Cu C", "lowest_form_A": [[1.26, 0.14, 0.59], [0.0, 2.31, 0.65], [1.26, 4.42, 1.07], [0.0, 6.72, 1.41], [1.26, 8.96, 1.5], [1.26, 3.03, 22.61], [0.0, 0.79, 22.69], [1.26, 10.34, 23.04], [0.0, 8.24, 23.46], [1.26, 6.07, 23.52], [3.79, 0.14, 0.59], [2.53, 2.31, 0.65], [3.79, 4.42, 1.07], [2.53, 6.72, 1.41], [3.79, 8.96, 1.5], [3.79, 3.03, 22.61], [2.53, 0.79, 22.69], [3.79, 10.34, 23.04], [2.53, 8.24, 23.46], [3.79, 6.07, 23.52], [6.32, 0.14, 0.59], [5.06, 2.31, 0.65], [6.32, 4.42, 1.07], [5.06, 6.72, 1.41], [6.32, 8.96, 1.5], [6.32, 3.03, 22.61], [5.06, 0.79, 22.69], [6.32, 10.34, 23.04], [5.06, 8.24, 23.46], [6.32, 6.07, 23.52], [8.85, 0.14, 0.59], [7.58, 2.31, 0.65], [8.85, 4.42, 1.07], [7.58, 6.72, 1.41], [8.85, 8.96, 1.5], [8.85, 3.03, 22.61], [7.58, 0.79, 22.69], [8.85, 10.34, 23.04], [7.58, 8.24, 23.46], [8.85, 6.07, 23.52], [0.0, 10.94, 2.36], [1.26, 1.31, 2.69], [0.0, 3.45, 2.98], [1.26, 5.65, 3.3], [0.0, 7.88, 3.58], [1.26, 9.93, 4.18], [-0.0, 0.22, 4.61], [1.26, 2.41, 4.91], [0.0, 4.59, 5.2], [1.26, 6.78, 5.52], [0.0, 8.89, 6.03], [1.27, 11.0, 6.53], [0.0, 1.33, 6.83], [1.27, 3.52, 7.12], [0.0, 5.7, 7.44], [1.26, 7.85, 7.87], [0.0, 9.9, 8.48], [1.27, 0.27, 8.74], [0.0, 2.48, 9.03], [1.26, 4.62, 9.36], [0.0, 6.84, 9.69], [1.26, 8.82, 10.56], [0.0, 11.07, 10.64], [1.28, 1.52, 10.94], [0.0, 3.61, 11.41], [1.26, 5.78, 11.46], [1.26, 11.72, 12.65], [0.0, 9.54, 12.7], [1.27, 7.45, 13.11], [0.0, 5.17, 13.48], [1.28, 2.89, 13.54], [0.0, 0.91, 14.47], [1.26, 10.55, 14.75], [0.0, 8.41, 15.03], [1.26, 6.21, 15.35], [0.0, 3.98, 15.64], [1.27, 1.92, 16.27], [0.0, 11.63, 16.67], [1.26, 9.45, 16.97], [0.0, 7.27, 17.26], [1.27, 5.07, 17.58], [0.0, 2.97, 18.09], [1.26, 0.85, 18.6], [0.0, 10.52, 18.9], [1.26, 8.34, 19.19], [0.0, 6.16, 19.5], [1.26, 4.01, 19.93], [0.0, 1.95, 20.53], [1.26, 11.58, 20.81], [0.0, 9.38, 21.12], [1.26, 7.24, 21.41], [0.0, 5.02, 21.75], [2.53, 10.94, 2.36], [3.79, 1.31, 2.7], [2.53, 3.45, 2.98], [3.79, 5.65, 3.29], [2.53, 7.88, 3.58], [3.79, 9.93, 4.18], [2.53, 0.23, 4.61], [3.79, 2.41, 4.92], [2.53, 4.59, 5.21], [3.79, 6.78, 5.52], [2.53, 8.89, 6.02], [3.79, 11.0, 6.52], [2.53, 1.34, 6.83], [3.8, 3.52, 7.13], [2.53, 5.7, 7.44], [3.79, 7.85, 7.86], [2.53, 9.9, 8.48], [3.79, 0.28, 8.75], [2.54, 2.48, 9.05], [3.79, 4.63, 9.35], [2.53, 6.84, 9.69], [3.79, 8.82, 10.57], [2.53, 11.06, 10.64], [3.8, 1.51, 10.97], [2.56, 3.63, 11.39], [3.8, 5.8, 11.46], [3.79, 11.75, 12.65], [2.54, 9.57, 12.7], [3.79, 7.45, 13.13], [2.53, 5.14, 13.46], [3.8, 2.92, 13.56], [2.56, 0.9, 14.45], [3.79, 10.55, 14.75], [2.53, 8.4, 15.04], [3.79, 6.21, 15.35], [2.52, 3.97, 15.62], [3.8, 1.93, 16.26], [2.53, 11.63, 16.68], [3.79, 9.45, 16.98], [2.53, 7.26, 17.27], [3.79, 5.07, 17.57], [2.53, 2.97, 18.09], [3.79, 0.85, 18.59], [2.53, 10.52, 18.9], [3.79, 8.34, 19.19], [2.53, 6.16, 19.5], [3.79, 4.01, 19.93], [2.53, 1.95, 20.54], [3.79, 11.58, 20.82], [2.53, 9.38, 21.12], [3.79, 7.24, 21.41], [2.53, 5.02, 21.75], [5.06, 10.94, 2.36], [6.32, 1.31, 2.7], [5.06, 3.45, 2.98], [6.32, 5.65, 3.29], [5.06, 7.88, 3.58], [6.32, 9.93, 4.18], [5.06, 0.23, 4.61], [6.32, 2.41, 4.92], [5.06, 4.59, 5.21], [6.32, 6.78, 5.52], [5.06, 8.89, 6.02], [6.32, 11.0, 6.52], [5.06, 1.34, 6.84], [6.32, 3.52, 7.13], [5.06, 5.7, 7.43], [6.32, 7.85, 7.86], [5.06, 9.9, 8.46], [6.32, 0.28, 8.75], [5.06, 2.48, 9.06], [6.32, 4.63, 9.35], [5.06, 6.84, 9.68], [6.32, 8.82, 10.57], [5.06, 11.03, 10.62], [6.32, 1.51, 10.97], [5.06, 3.62, 11.41], [6.32, 5.8, 11.46], [6.33, 11.75, 12.65], [5.06, 9.55, 12.71], [6.32, 7.45, 13.13], [5.06, 5.16, 13.47], [6.32, 2.91, 13.56], [5.06, 0.92, 14.42], [6.32, 10.55, 14.75], [5.06, 8.41, 15.04], [6.32, 6.21, 15.35], [5.06, 3.99, 15.64], [6.32, 1.93, 16.26], [5.06, 11.63, 16.67], [6.32, 9.45, 16.98], [5.06, 7.27, 17.27], [6.32, 5.07, 17.57], [5.06, 2.97, 18.09], [6.32, 0.85, 18.59], [5.06, 10.52, 18.9], [6.32, 8.34, 19.19], [5.06, 6.15, 19.49], [6.32, 4.01, 19.93], [5.06, 1.95, 20.53], [6.32, 11.58, 20.82], [5.06, 9.38, 21.12], [6.32, 7.24, 21.41], [5.06, 5.02, 21.75], [7.58, 10.94, 2.36], [8.85, 1.31, 2.69], [7.58, 3.45, 2.98], [8.85, 5.65, 3.29], [7.59, 7.88, 3.58], [8.85, 9.93, 4.18], [7.58, 0.23, 4.61], [8.85, 2.41, 4.91], [7.58, 4.59, 5.21], [8.85, 6.78, 5.52], [7.59, 8.89, 6.02], [8.85, 11.0, 6.53], [7.58, 1.34, 6.83], [8.85, 3.52, 7.12], [7.59, 5.7, 7.44], [8.85, 7.85, 7.87], [7.58, 9.9, 8.48], [8.85, 0.27, 8.74], [7.58, 2.48, 9.05], [8.85, 4.62, 9.36], [7.59, 6.84, 9.69], [8.85, 8.82, 10.56], [7.59, 11.07, 10.64], [8.84, 1.52, 10.94], [7.56, 3.63, 11.39], [8.85, 5.78, 11.46], [8.86, 11.72, 12.64], [7.58, 9.57, 12.7], [8.84, 7.45, 13.11], [7.59, 5.14, 13.46], [8.83, 2.89, 13.54], [7.55, 0.9, 14.45], [8.85, 10.55, 14.75], [7.59, 8.41, 15.04], [8.85, 6.21, 15.35], [7.59, 3.97, 15.62], [8.85, 1.92, 16.27], [7.58, 11.63, 16.68], [8.85, 9.45, 16.97], [7.59, 7.27, 17.27], [8.85, 5.08, 17.58], [7.58, 2.97, 18.09], [8.85, 0.85, 18.6], [7.58, 10.52, 18.9], [8.85, 8.34, 19.19], [7.59, 6.16, 19.5], [8.85, 4.01, 19.93], [7.58, 1.95, 20.53], [8.85, 11.58, 20.81], [7.58, 9.38, 21.12], [8.85, 7.24, 21.41], [7.58, 5.02, 21.75], [0.01, 1.61, 12.54]], "top_of_the_easiest_route_A": [[1.26, 0.14, 0.59], [0.0, 2.31, 0.65], [1.26, 4.42, 1.07], [0.0, 6.72, 1.41], [1.26, 8.96, 1.5], [1.26, 3.03, 22.61], [0.0, 0.79, 22.69], [1.26, 10.34, 23.04], [0.0, 8.24, 23.46], [1.26, 6.07, 23.52], [3.79, 0.14, 0.59], [2.53, 2.31, 0.65], [3.79, 4.42, 1.07], [2.53, 6.72, 1.41], [3.79, 8.96, 1.5], [3.79, 3.03, 22.61], [2.53, 0.79, 22.69], [3.79, 10.34, 23.04], [2.53, 8.24, 23.46], [3.79, 6.07, 23.52], [6.32, 0.14, 0.59], [5.06, 2.31, 0.65], [6.32, 4.42, 1.07], [5.06, 6.72, 1.41], [6.32, 8.96, 1.5], [6.32, 3.03, 22.61], [5.06, 0.79, 22.69], [6.32, 10.34, 23.04], [5.06, 8.24, 23.46], [6.32, 6.07, 23.52], [8.85, 0.14, 0.59], [7.58, 2.31, 0.65], [8.85, 4.42, 1.07], [7.58, 6.72, 1.41], [8.85, 8.96, 1.5], [8.85, 3.03, 22.61], [7.58, 0.79, 22.69], [8.85, 10.34, 23.04], [7.58, 8.24, 23.46], [8.85, 6.07, 23.52], [0.0, 10.94, 2.36], [1.26, 1.3, 2.69], [-0.0, 3.44, 2.98], [1.26, 5.64, 3.3], [0.0, 7.86, 3.58], [1.26, 9.91, 4.18], [-0.0, 0.21, 4.6], [1.26, 2.39, 4.91], [0.0, 4.57, 5.21], [1.26, 6.75, 5.53], [0.0, 8.86, 6.02], [1.26, 10.98, 6.51], [0.0, 1.31, 6.82], [1.27, 3.49, 7.13], [0.0, 5.66, 7.45], [1.26, 7.81, 7.87], [0.0, 9.87, 8.45], [1.26, 0.23, 8.71], [0.0, 2.44, 9.06], [1.26, 4.56, 9.38], [0.0, 6.78, 9.7], [1.26, 8.78, 10.53], [0.01, 11.02, 10.61], [1.27, 1.41, 10.9], [-0.0, 3.54, 11.47], [1.26, 5.72, 11.48], [1.27, 11.68, 12.62], [0.01, 9.51, 12.68], [1.26, 7.43, 13.11], [-0.02, 5.22, 13.51], [1.26, 3.15, 13.8], [0.01, 0.95, 14.31], [1.27, 10.55, 14.74], [-0.0, 8.42, 15.03], [1.26, 6.24, 15.38], [-0.02, 4.06, 15.73], [1.27, 1.96, 16.23], [0.0, 11.65, 16.64], [1.27, 9.47, 16.96], [0.0, 7.3, 17.28], [1.27, 5.12, 17.63], [-0.0, 2.98, 18.08], [1.26, 0.87, 18.57], [0.0, 10.54, 18.88], [1.26, 8.36, 19.19], [-0.0, 6.18, 19.52], [1.26, 4.01, 19.93], [0.0, 1.96, 20.52], [1.26, 11.59, 20.8], [0.0, 9.4, 21.12], [1.26, 7.26, 21.42], [-0.0, 5.02, 21.75], [2.53, 10.94, 2.36], [3.79, 1.3, 2.69], [2.53, 3.44, 2.98], [3.79, 5.64, 3.3], [2.53, 7.86, 3.58], [3.79, 9.91, 4.18], [2.53, 0.21, 4.6], [3.79, 2.39, 4.91], [2.53, 4.57, 5.21], [3.79, 6.75, 5.53], [2.53, 8.86, 6.02], [3.79, 10.98, 6.51], [2.53, 1.31, 6.82], [3.79, 3.49, 7.13], [2.53, 5.66, 7.45], [3.79, 7.81, 7.87], [2.53, 9.87, 8.45], [3.79, 0.24, 8.72], [2.53, 2.44, 9.06], [3.78, 4.56, 9.38], [2.52, 6.78, 9.7], [3.78, 8.78, 10.53], [2.52, 11.02, 10.61], [3.83, 1.45, 10.94], [2.53, 3.53, 11.48], [3.79, 5.72, 11.48], [3.77, 11.64, 12.6], [2.53, 9.51, 12.68], [3.79, 7.42, 13.12], [2.55, 5.22, 13.52], [3.82, 2.99, 13.66], [2.53, 0.94, 14.33], [3.8, 10.57, 14.74], [2.53, 8.42, 15.03], [3.81, 6.25, 15.39], [2.55, 4.06, 15.73], [3.79, 1.94, 16.21], [2.53, 11.65, 16.64], [3.8, 9.48, 16.97], [2.53, 7.3, 17.28], [3.8, 5.12, 17.62], [2.53, 2.98, 18.08], [3.79, 0.87, 18.57], [2.53, 10.54, 18.88], [3.79, 8.36, 19.19], [2.53, 6.18, 19.52], [3.8, 4.01, 19.93], [2.53, 1.96, 20.53], [3.79, 11.59, 20.8], [2.53, 9.4, 21.12], [3.79, 7.26, 21.42], [2.53, 5.02, 21.75], [5.06, 10.94, 2.36], [6.32, 1.3, 2.69], [5.06, 3.44, 2.98], [6.32, 5.64, 3.3], [5.06, 7.86, 3.58], [6.32, 9.91, 4.17], [5.06, 0.21, 4.6], [6.32, 2.39, 4.91], [5.06, 4.57, 5.21], [6.32, 6.75, 5.53], [5.06, 8.86, 6.02], [6.32, 10.97, 6.5], [5.06, 1.31, 6.83], [6.32, 3.49, 7.13], [5.05, 5.66, 7.45], [6.32, 7.8, 7.87], [5.06, 9.86, 8.43], [6.32, 0.25, 8.73], [5.06, 2.45, 9.06], [6.32, 4.58, 9.37], [5.05, 6.79, 9.7], [6.32, 8.78, 10.53], [5.03, 10.99, 10.58], [6.32, 1.48, 10.97], [5.06, 3.57, 11.44], [6.32, 5.75, 11.47], [6.32, 11.54, 12.58], [5.05, 9.47, 12.68], [6.32, 7.41, 13.14], [5.06, 5.16, 13.5], [6.32, 2.93, 13.61], [5.06, 0.91, 14.38], [6.32, 10.54, 14.74], [5.06, 8.42, 15.04], [6.32, 6.23, 15.38], [5.07, 4.02, 15.68], [6.32, 1.94, 16.21], [5.06, 11.67, 16.63], [6.32, 9.48, 16.97], [5.06, 7.3, 17.29], [6.32, 5.11, 17.61], [5.06, 2.98, 18.07], [6.32, 0.87, 18.57], [5.06, 10.54, 18.88], [6.32, 8.37, 19.2], [5.06, 6.18, 19.52], [6.32, 4.01, 19.92], [5.06, 1.96, 20.52], [6.32, 11.59, 20.8], [5.06, 9.4, 21.12], [6.32, 7.26, 21.42], [5.06, 5.02, 21.75], [7.58, 10.94, 2.36], [8.85, 1.3, 2.69], [7.58, 3.44, 2.98], [8.85, 5.64, 3.3], [7.58, 7.86, 3.58], [8.85, 9.91, 4.18], [7.58, 0.21, 4.6], [8.85, 2.39, 4.91], [7.59, 4.57, 5.21], [8.85, 6.75, 5.53], [7.59, 8.86, 6.02], [8.85, 10.98, 6.51], [7.59, 1.31, 6.83], [8.85, 3.49, 7.13], [7.59, 5.66, 7.45], [8.86, 7.81, 7.87], [7.58, 9.86, 8.43], [8.85, 0.24, 8.72], [7.58, 2.45, 9.06], [8.86, 4.57, 9.38], [7.59, 6.79, 9.69], [8.86, 8.77, 10.53], [7.61, 10.99, 10.58], [8.82, 1.45, 10.94], [7.59, 3.57, 11.44], [8.85, 5.73, 11.47], [8.88, 11.64, 12.6], [7.6, 9.47, 12.68], [8.85, 7.42, 13.12], [7.58, 5.17, 13.49], [8.82, 2.99, 13.66], [7.6, 0.91, 14.37], [8.85, 10.56, 14.74], [7.59, 8.42, 15.04], [8.83, 6.25, 15.39], [7.58, 4.02, 15.68], [8.86, 1.94, 16.2], [7.59, 11.66, 16.64], [8.85, 9.48, 16.97], [7.58, 7.3, 17.29], [8.84, 5.12, 17.62], [7.59, 2.98, 18.07], [8.85, 0.87, 18.57], [7.59, 10.54, 18.89], [8.85, 8.36, 19.2], [7.58, 6.19, 19.52], [8.85, 4.01, 19.93], [7.59, 1.96, 20.52], [8.85, 11.59, 20.8], [7.59, 9.4, 21.12], [8.85, 7.26, 21.42], [7.58, 5.02, 21.75], [1.32, 1.57, 12.82]]}, "run_times": ["search for forms and paths on the learned potential PET-MAD, 16 runs (108 to 249 atoms): 1 to 949 s each on 8 vCPUs (AMD EPYC, AMD EPYC 9755, Intel Xeon).", "search for forms and paths on the learned potential PET-MAD, 2 runs (248 to 249 atoms): 21 to 2,838 s each on 16 vCPUs (AMD EPYC 9755, Intel Xeon).", "force constants on the learned potential PET-MAD, from which DFT's optimiser starts, 8 runs (248 to 249 atoms): 86 to 412 s each on 8 vCPUs (AMD EPYC, AMD EPYC 9755, Intel Xeon).", "r²SCAN relaxations of forms, paths and saddles in the DFT code, 11 runs (248 to 249 atoms): 14 to 114 s each on one H100.", "r²SCAN single point, with a search for lower electronic states, in the DFT code, 11 runs (108 to 249 atoms): 36 to 84 s each on one H100.", "PBEsol stresses of the perfect crystal, for its lattice, in the DFT code (1 atoms): 4 s on 16 vCPUs (AMD EPYC).", "PBEsol single point, with a search for lower electronic states, in the DFT code, 4 runs (248 to 249 atoms): 41 to 44 s each on one H100.", "RPBE stresses of the perfect crystal, for its lattice, in the DFT code (1 atoms): 5 s on 16 vCPUs (AMD EPYC).", "RPBE single point, with a search for lower electronic states, in the DFT code, 4 runs (248 to 249 atoms): 43 to 48 s each on one H100.", "r²SCAN single point, with a search for lower electronic states, in the DFT code (248 atoms): 76 s on one H200.", "PBEsol single point, with a search for lower electronic states, in the DFT code (248 atoms): 687 s on 32 vCPUs (AMD EPYC).", "RPBE single point, with a search for lower electronic states, in the DFT code (248 atoms): 1,113 s on 32 vCPUs (AMD EPYC 9755).", "r²SCAN relaxations of forms, paths and saddles in the DFT code, 3 runs (108 to 109 atoms): 204 to 756 s each on 8 vCPUs (AMD EPYC, Intel Xeon).", "PBEsol single point, with a search for lower electronic states, in the DFT code, 4 runs (108 to 109 atoms): 364 to 705 s each on 8 vCPUs (AMD EPYC, AMD EPYC 9755, Intel Xeon).", "RPBE single point, with a search for lower electronic states, in the DFT code, 4 runs (108 to 109 atoms): 389 to 786 s each on 8 vCPUs (AMD EPYC, AMD EPYC 9755).", "r²SCAN single point, with a search for lower electronic states, in the DFT code (108 atoms): 371 s on 16 vCPUs (AMD EPYC)."]}